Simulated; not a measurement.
{"film": "amorphous In–Ga–Zn oxide (In:Ga:Zn = 2:1:1)", "defect": "an added O₂ molecule", "method": "Plane-wave PAW DFT in our DFT code, at the one k-point (¼, ¼, ¼) and at the film's own fixed lattice. r²SCAN found the structures, with the middle of a smooth cutoff at 330 eV in the searches and then at 540 eV. HSE06, DD-PBE0 and HISS are single points at those structures, at 510 eV. DD-PBE0 has 1/ε∞ = 0.267 of exact exchange, by the film's calculated ε∞, and HISS is a double range-separated hybrid. An even number of electrons was relaxed without spin, and then tested for a lower magnetic state in r²SCAN, but not in the hybrids. \"HSE06, relaxed\" is no single point, but has each structure converged again in HSE06. At each charge DFT relaxed starting structures about the site. Where a first round of those gave a form of the wanted sort, with an even number of electrons, a learned potential proposed more. The lowest form of that sort was taken, which needn't be the lowest in the cell. Where hops were searched, it then settled, step by step, into any lower minimum that it reaches with its charge kept, either over less than 0.2 eV or, if that minimum is no hop away, by a way no higher than its lowest hop. The film wasn't annealed about it. The two added O stay bonded: as a molecule at 0, a superoxide at −1 and a peroxide at −2. Unlike other even forms, the molecule was relaxed with spin, as a triplet, and has to keep at least 1.4 of its spin of 2 on its own atoms. Two separate added O may lie lower, and so may the charge −4, as two oxide ions. The first starts lay within about 3.5 Å of the chosen O, and were followed wherever they relaxed to. No dispersion correction was added, which would lower a molecule's energy in the film. Its turning and rattling are treated as harmonic vibrations, which is crude in a wide void. A hop moves the defect by over 1.5 Å, or changes which anions are bonded to each other. It keeps its charge all the way, and in r²SCAN has a barrier back of at least 0.15 eV. Ways on which the charge leaves for a band weren't aimed at, and don't count. A hop may only cross the void that it's in, and leaving that can take several times as much, so the lowest doesn't show how mobile it is. It starts beside its cell's widest void, so the barriers to leaving that are probably higher than those between narrower places. Only the triplet's moves to other voids were aimed at, and at most sites only to those in which the molecule has at least 1.6 of its spin. That shuts out narrow voids, and any where it shares its spin with the film's O. A way counts if it keeps 1.4 at every minimum, though it may have less at a saddle. Splitting, or bonding to the film's O as a singlet, may be easier. A hop's barrier is r²SCAN's highest saddle over the start, with no zero-point energy or correction for images. Where it has several, those within 0.1 eV of that one were tested too, and some lower ones, as where its prefactor is large. Its rate adds the waiting time over any of them that lengthens the wait by a quarter or more in some method. An untested one may still be the slowest. A rate is along that one way, and counts no time in any minimum but the start. A hop's end may fall further. A single hop may be undone, so these aren't the activation energies of diffusion. Rates are from harmonic transition-state theory with quantum modes and no thermal expansion, times Skodje and Truhlar's tunnelling factor for a parabolic barrier. A prefactor is one saddle's rate divided by exp(−barrier/kT), so it includes the zero-point energy, which the barrier leaves out. Every method's rate has r²SCAN's prefactor, in which any other mode within 15 cm⁻¹ of zero counts as 15. A hop is a site's lowest of its sort in r²SCAN, even where the defect would sooner ionise. A site has no value where none of that sort was converged, and may have none where its search suggests a lower one, so those that have one needn't be typical. Nor has it one in a method in which the hop is shallow, with a filled level at its start or a counted saddle over the conduction edge or within 0.3 eV of it. Of a site's hops that end with the same sort of bonds among anions, only the lowest counts, and none does where a lower way was left unjoined. Two sites that lead to one form and hop count once. Each quantity is over the sites that have it in all the methods shown, if there are at least four, and a method that lacks over a fifth of its sites isn't shown. Any groups are by the metals about the defect's anion at the start.", "film's_making": "The film is modelled by 8 cubic, periodic and stoichiometric cells of 171 atoms, with no surface and no hydrogen of their own. A learned potential cooled each from a melt, at 10 K/ps from 1,900 to 700 K, at no pressure. r²SCAN relaxed the cells to zero pressure, though a cube keeps a shear stress of about 1 GPa, and aged them: it put a vacancy (neutral, and +2) or a proton at each O, or a hydride beside each metal atom, relaxed, undid that and relaxed again, and kept any form that was over 0.04 eV lower with no O–O or metal–metal bond. A wider search can still find lower ones. A sputtered or ALD film isn't made so, and its structure may differ.", "known_errors": {"hops": "At 14 sites of seven such defects in two compositions, r²SCAN's search was repeated with about twice the starts and paths. Two, of F and Cl in an O's place, found lower starts and hadn't ended. Of the others' 14 lowest barriers, eight stayed within 0.05 eV, and six fell, by 3 to 23%, so a lower hop is often missed. Converged again in cells four times as large, in r²SCAN at the lower cutoff, 13 barriers moved by 0.06 eV (root mean square; 4% of their mean), and one of them by about 20%. Another, which moves 26 atoms, didn't converge there. At the same structures, 94 r²SCAN barriers, none of them O₂'s, differed in VASP by 0.05 eV (root mean square; 4% of their mean), and the oxide ion's by 9%. Against the RPA at the same structures, 131 barriers of F, Cl, N₂ and the oxide ion differed by 8% in r²SCAN, 4% in HSE06, 5% in DD-PBE0 and 14% in HISS (root mean squares, over their mean of 1.3 eV). These defects' prefactors weren't tested, and nor was the harmonic approximation."}, "lab_check": {"hops": "We know of no measured barrier or rate that is surely this defect's, so these values are unchecked."}, "density_g/cm³": 6.1, "sites": "8 in 8 cells, each an O that was chosen beside its cell's widest void", "of_which_are_in_a_lower_form_of_their_cell,_to_which_the_defect_led,_and_needn't_be_typical": 1, "sites_at_which_a_hop_was_found,_by_charge": {"0": 5}, "the barrier of the lowest hop found at charge 0 (O₂ moves to another place), in eV": {"sites": 5, "mean": {"r²SCAN": 1.05, "HSE06": 1.08, "DD-PBE0": 1.08, "HISS": 1.11, "HSE06, relaxed": 1.06}, "standard_deviation": {"r²SCAN": 0.83, "HSE06": 0.85, "DD-PBE0": 0.84, "HISS": 0.8, "HSE06, relaxed": 0.79}, "least": {"r²SCAN": 0.29, "HSE06": 0.34, "DD-PBE0": 0.35, "HISS": 0.45, "HSE06, relaxed": 0.35}, "most": {"r²SCAN": 2.41, "HSE06": 2.47, "DD-PBE0": 2.46, "HISS": 2.41, "HSE06, relaxed": 2.33}, "note": "Those that have it needn't be typical. At 5 of them, in some method and with electrons at the conduction edge, the defect may sooner change its charge."}, "log10 of the rate per second of the lowest hop found at charge 0 (O₂ moves to another place), at 100 °C": {"sites": 5, "mean": {"r²SCAN": -1.7, "HSE06": -2.2, "DD-PBE0": -2.2, "HISS": -2.6, "HSE06, relaxed": -1.8}, "standard_deviation": {"r²SCAN": 11.8, "HSE06": 12.0, "DD-PBE0": 11.9, "HISS": 11.4, "HSE06, relaxed": 11.2}}, "log10 of the rate per second of the lowest hop found at charge 0 (O₂ moves to another place), at 250 °C": {"sites": 5, "mean": {"r²SCAN": 2.3, "HSE06": 2.0, "DD-PBE0": 2.1, "HISS": 1.8, "HSE06, relaxed": 2.3}, "standard_deviation": {"r²SCAN": 8.5, "HSE06": 8.7, "DD-PBE0": 8.6, "HISS": 8.2, "HSE06, relaxed": 8.1}}, "log10 of the rate per second of the lowest hop found at charge 0 (O₂ moves to another place), at 400 °C": {"sites": 5, "mean": {"r²SCAN": 4.6, "HSE06": 4.4, "DD-PBE0": 4.4, "HISS": 4.2, "HSE06, relaxed": 4.6}, "standard_deviation": {"r²SCAN": 6.7, "HSE06": 6.9, "DD-PBE0": 6.8, "HISS": 6.5, "HSE06, relaxed": 6.4}}}